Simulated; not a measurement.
{"material": "Fm-3m NiO(100) on Pm-3m UO₃(100)", "family": "junctions of semiconductors and insulators", "design": {"substrate": "UO3", "film": "NiO", "fit": 1}, "method": "Our DFT code. r²SCAN+rVV10 with PAW at 480 eV and a dipole correction, on two stoichiometric slabs that meet at one interface, in vacuum. A metal's slab is about 12 Å thick, and another's about 18 to 22 Å, or less in the densest crystals. The learned potential PET-MAD, with D3, thins the strained film, relaxes each slab's far face, and searches the placings of a few stored endings. It moves a magnetic metal, and some other magnets, only as a whole, and those thin as a usual metal does. For up to three pairs of endings, DFT then relaxes up to 6 Å on each side of the interface, with the rest of the film rigid, and the same atoms of each slab alone. The values are those of the pair with the highest work of separation less the cost of its two cuts, which is the potential's less what the bare slabs gain in DFT. Band edges are the unstrained bulk crystals' in HSE06, plus spin–orbit shifts from r²SCAN in VASP where an element is as heavy as Cu (in a magnet, only with Se, Br, Te or I). They are lined up by the atoms' potentials in each slab's middle, and followed to the interface along any field there. Where a metal's carriers enter r²SCAN's own bands, they are read just behind the relaxed atoms. The crystals were relaxed once beforehand in VASP's r²SCAN+rVV10, and PET-MAD ranked their faces.", "check_against_measurements": {"summary": "The valence offsets were compared with published measurements on 103 pairs, whatever face was measured, and the conduction offsets on 40, many of them derived from measured gaps. They were 0.91 and 0.93 eV off (root mean square). Half of the valence offsets were within 0.38 eV, but 19 missed by over 1 eV, and the worst by 3.9 eV. Sorted afterwards, those with a face that is said to be made neutral by a partly filled plane, or with a warning of a field, did no better than predicting no change, and those with a gap of over 6 eV were about 1.2 eV off. The work and the dipole are unchecked. About a fifth of the library was added after this comparison: most of its magnets, ordered alloys and semimetals, every crystal of over 24 atoms, and those with Pr, Nd or a noble gas.", "properties": {"valence offset": {"bar": "missed, with a mean error in a change of 0.92 eV, against a bar of 0.35 and 1.76 for predicting no change", "least_change_taken_as_resolved": "0.95 eV"}, "conduction offset": {"bar": "missed, with a mean error in a change of 0.70 eV, against a bar of 0.35 and 1.42 for predicting no change", "least_change_taken_as_resolved": "0.95 eV"}}}, "known_limit": "Our DFT code often warns that a k-mesh, which is shifted off Γ, lacks the crystal's symmetry. For 107 bulk crystals with that warning, the HSE06 gaps were within 0.1 eV of VASP's. Its effect on the slabs is untested.", "no_result": "The electrons did not reach self-consistency.", "run_times": ["structure search with the learned potential PET-MAD and D3 (112 atoms): 245 s on 16 vCPUs (AMD EPYC).", "r²SCAN+rVV10 potentials and edges of a bulk crystal in our DFT code (4 atoms): 8 s on 16 vCPUs (AMD EPYC).", "HSE06 band edges of a bulk crystal in our DFT code (4 atoms): 14 s on 16 vCPUs (AMD EPYC).", "r²SCAN+rVV10 potentials and edges of a bulk crystal in our DFT code (4 atoms): 7 s on 16 vCPUs (AMD EPYC).", "HSE06 band edges of a bulk crystal in our DFT code (4 atoms): 9 s on 16 vCPUs (AMD EPYC).", "r²SCAN+rVV10 relaxation of a slab in our DFT code, 2 runs (40 to 112 atoms): 446 to 7,202 s each on 16 vCPUs (AMD EPYC).", "r²SCAN+rVV10 relaxation of a slab in our DFT code (72 atoms): 295 s on 16 vCPUs (AMD EPYC).", "r²SCAN+rVV10 single point of a slab in our DFT code (40 atoms): 67 s on 16 vCPUs (AMD EPYC).", "r²SCAN+rVV10 single point of a slab in our DFT code (72 atoms): 68 s on 16 vCPUs (AMD EPYC)."]}